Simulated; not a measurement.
{"material": "P6/mmm TaB₂(10-11) on P6₃mc CdSe(0001)A", "family": "metals on semiconductors and insulators", "design": {"substrate": "CdSe", "film": "TaB2", "fit": 1}, "method": "One abrupt interface between two stoichiometric slabs in vacuum, at 0 K, with the film strained to the substrate. Indices are on the axes of each space group's standard setting. Each crystal was relaxed beforehand in r²SCAN+rVV10 in VASP. The learned potential PET-MAD ranked its faces and endings, and with D3 chose the arrangement, and but for magnetic metals and some other magnets set the film's thinning and inner displacements and each slab's far face, which DFT holds as they are. r²SCAN+rVV10 in our DFT code (PAW, 480 eV, dipole correction) relaxed up to 6 Å on each side of the interface, and the same atoms of each slab alone, for up to three pairs of endings. The values are those of the pair with the highest work of separation less the cost of its two cuts, which is the potential's less what the bare slabs gain in DFT. Band edges are those of the unstrained bulk crystals in HSE06, plus any spin–orbit shift from r²SCAN in VASP, lined up by the atoms' potentials in each slab's middle, and followed to the interface along any field there.", "check_against_measurements": {"summary": "The barriers were compared with published measurements on 249 pairs, whatever face was measured and with a pair's two barriers related by its measured gap, and were 0.45 eV off for electrons and 0.53 for holes (root mean square), with the largest misses on wide gaps. Their differences between two substrates under one metal beat predicting none, though for electrons only narrowly without the gaps of over 5 eV, but those between two metals on one substrate didn't: they were 0.44 eV off against 0.38, though 70% of those measured at 0.2 eV or more had the right sign. The works were compared with those of 62 pairs, mostly from liquid drops on ceramics or glass and then raised by 28% (the median by which the solid metals' calculated surface energies exceed their liquids' measured surface tensions), and were 0.76 J/m² too high on average, most of all on nitrides, SiC and diamond, and their differences were worse than predicting none (1.04 against 0.54 J/m²). The dipole is unchecked. Where two metals' barriers were calculated to differ by 0.65 eV or more, the measured difference was typically a third of that, so a ranking of metals is the calculation's, and may not hold in real contacts. The 25 electron barriers that were calculated at 0.6 eV or less, with 1.5 eV or more for holes, were 0.5 eV too low on average. About a fifth of the library was added after this comparison: most of its magnets, ordered alloys and semimetals, every crystal of over 24 atoms, and those with Pr, Nd or a noble gas. Eleven electron barriers with those metals, seven of them Cr's, were then 0.77 eV off, or 0.43 without Cr on BN, which was 2.2 eV too low. Three more were stopped unfinished.", "properties": {"electron barrier": {"bar": "missed, with an error in a change of substrate of 0.63 eV, against a bar of 0.40 and 1.31 for predicting no change", "least_change_taken_as_resolved": "0.65 eV"}, "hole barrier": {"bar": "missed, with an error in a change of substrate of 0.80 eV, against a bar of 0.40 and 1.71 for predicting no change", "least_change_taken_as_resolved": "0.8 eV"}}, "failed": {"a barrier's change between two metals on one substrate": "an error of 0.44 eV, against a bar of 0.40 and 0.38 for predicting no change", "work of separation": "an error in a change of 1.04 J/m², against a bar of 0.45 and 0.54 for predicting no change"}}, "known_limit": "Against measurements of liquid metals on crystals with a gap, this method's works of separation did worse than predicting no change. They are those of ideal, clean faces, and can be many times the measured ones, above all on diamond, SiC and nitrides.", "warnings": ["CdSe's bare levels, and so the dipole, are those of its partly filled plane, and may be far from a real surface's.", "Nothing tests whether the two crystals would react, or whether this interface could be grown. Other faces, endings or oxygen contents can give very different values."], "caution": "Some of these results are doubtful; see the notes after them.", "substrate": {"formula": "CdSe", "space_group": "P6_3mc", "lattice_lengths_A": [4.328, 4.328, 7.049], "face": "(0001)A", "cells_in_the_ending": 4, "outer_planes_before_relaxing": "Cd₃, Se₄ at 0.9 Å", "hse06_gap_eV": 1.46, "r2scan_rvv10_gap_without_spin_orbit_coupling_eV": 1.08, "spin_orbit_coupling_included": true, "bare_ionisation_energy_eV": 5.75, "bare_electron_affinity_eV": 4.29}, "film": {"formula": "TaB2", "space_group": "P6/mmm", "lattice_lengths_A": [3.082, 3.082, 3.31], "face": "(10-11)", "cells_in_the_ending": 1, "outer_planes_before_relaxing": "B, Ta at 0.3 Å, B at 0.7 Å, B at 2.1 Å", "note": "The lattice lengths are the unstrained crystal's, and the bare levels the strained film's.", "bare_work_function_eV": 4.5}, "fit": "5 cells of TaB₂(10-11) on 4 of CdSe(0001)A, with [4-51-3] along [11-20], in 64.9 Å² and 146 atoms; the film is strained by +1.8% and −2.7% in the plane and +0.6% along its normal", "values": {"electron_barrier_eV": -0.13, "hole_barrier_eV": 1.59, "work_of_separation_J_per_m2": 0.77, "shortest_distance_across_A": 2.07, "interface_dipole_eV": 0.34}, "standard_errors": {"work_of_separation_J_per_m2": 0.14, "electron_barrier_eV": 0.24, "hole_barrier_eV": 0.24, "interface_dipole_eV": 0.41, "shortest_distance_across_A": 0.03}, "definitions": {"electron_barrier_eV": "The substrate's conduction edge less the Fermi level.", "hole_barrier_eV": "The Fermi level less the substrate's valence edge.", "work_of_separation_J_per_m2": "The energy to part the interface into two relaxed slabs, with the film still strained.", "shortest_distance_across_A": "The shortest distance between an atom of the substrate and one of the film.", "interface_dipole_eV": "How far joining raises the film's levels against the substrate's, from where a common vacuum level puts them.", "standard_errors": "Rough allowances for tied endings, a field in a slab, charge in r²SCAN's bands or a semimetal's gap on the k-mesh. They aren't statistical, and leave out the method's own error."}, "search": ["the learned potential PET-MAD, with D3's dispersion, relaxed 32 placings of 2 pairs of endings, and has a work of separation of 1.05 J/m² for this one", "CdSe(0001)A is made neutral by a partly filled outer plane, and ends, before relaxing and in 4 cells of its face, in Cd₃, Se₄ at 0.9 Å", "TaB₂ ends, before relaxing and in one cell of its face, in B, Ta at 0.3 Å, B at 0.7 Å, B at 2.1 Å"], "other_endings": ["in the same DFT with CdSe ending in Se, Cd₄ at 2.7 Å, which ranks 0.01 J/m² behind: electron barrier 0.13 eV, hole barrier 1.33 eV, dipole −0.37 eV and work of separation 1.05 J/m² (its joined cell's furthest atom, of Se, moved 2.68 Å; less sure, for charge in r²SCAN's own bands, a rearranged joined cell and a rearranged bare slab)", "another pair of endings ties with the first, in this ranking or in the potential's alone, so its values could have come first"], "bonding": "shortest distance across 2.07 Å (B–Se, the film's atom first); contacts within 1.17 times their covalent radii and 0.7 Å of both atoms' shortest: B–Se 1.5 per nm² at 2.07 Å, B–Cd 4.6 per nm² at 2.41–2.45 Å, Ta–Se 1.5 per nm² at 2.76 Å, Ta–Cd 1.5 per nm² at 3.09 Å", "structure": {"cell_A": [[8.657, 0.0, 0.0], [-4.328, 7.497, 0.0], [0.0, 0.0, 50.4]], "symbols": "Cd Se Se Se Se Cd Cd Cd Cd Se Se Se Se Cd Cd Cd Cd Se Se Se Se Cd Cd Cd Cd Se Se Se Se Cd Cd Cd Cd Se Se Se Se Cd Cd Cd Cd Se Se Se Se Cd Cd Cd Cd Se Se Se Se Cd Cd Cd B Ta B B Ta B B Ta B B Ta B B Ta B B Ta B B Ta B B Ta B B Ta B B Ta B B Ta B B Ta B B Ta B B Ta B B Ta B B Ta B B Ta B B Ta B B Ta B B Ta B B Ta B B Ta B B Ta B B Ta B B Ta B B Ta B B Ta B B Ta B B Ta B B Ta B", "substrate_atoms": 56, "positions_from_the_learned_potential_A": [[6.49, 3.73, 6.98], [6.5, 1.34, 8.01], [4.42, 4.94, 8.02], [2.17, 1.25, 7.78], [-0.09, 4.95, 8.0], [2.17, 6.24, 8.68], [4.15, 2.38, 8.98], [-2.16, 6.46, 8.98], [0.19, 2.4, 8.98], [2.16, 6.25, 11.4], [4.32, 2.49, 11.6], [-2.16, 6.26, 11.6], [0.01, 2.49, 11.6], [6.49, 1.25, 12.41], [4.33, 5.0, 12.41], [2.16, 1.25, 12.41], [0.0, 5.0, 12.41], [6.49, 1.25, 15.06], [4.33, 5.0, 15.06], [2.16, 1.25, 15.06], [0.0, 5.0, 15.06], [2.16, 6.25, 15.93], [4.33, 2.5, 15.93], [-2.16, 6.25, 15.93], [0.0, 2.5, 15.93], [2.16, 6.25, 18.58], [4.33, 2.5, 18.58], [-2.16, 6.25, 18.58], [0.0, 2.5, 18.58], [6.49, 1.25, 19.45], [4.33, 5.0, 19.45], [2.16, 1.25, 19.45], [0.0, 5.0, 19.45], [6.49, 1.25, 22.11], [4.33, 5.0, 22.11], [2.16, 1.25, 22.11], [0.0, 5.0, 22.11], [2.16, 6.25, 22.98], [4.33, 2.5, 22.98], [-2.16, 6.25, 22.98], [0.0, 2.5, 22.98], [2.26, 6.29, 25.63], [4.36, 2.51, 25.62], [-2.2, 6.27, 25.67], [0.02, 2.45, 25.67], [6.46, 1.27, 26.6], [4.36, 4.94, 26.64], [2.24, 1.28, 26.54], [0.05, 5.02, 25.9], [6.55, 1.04, 29.18], [4.04, 5.03, 29.2], [2.4, 1.31, 29.17], [-0.2, 5.01, 30.62], [4.72, 2.65, 30.08], [-2.78, 6.52, 30.19], [0.07, 2.06, 30.11], [5.84, 3.45, 43.42], [-3.22, 5.76, 43.01], [4.21, 3.63, 43.04], [3.65, 2.66, 41.36], [5.87, 3.51, 41.02], [4.65, 1.4, 40.68], [4.94, 4.9, 39.29], [3.72, 2.78, 38.94], [5.96, 3.67, 38.6], [5.39, 2.69, 37.2], [5.04, 5.07, 36.86], [3.82, 2.95, 36.51], [-1.95, 4.96, 35.12], [5.49, 2.85, 34.78], [5.11, 5.2, 34.45], [4.55, 4.25, 32.88], [-1.86, 5.1, 32.78], [5.55, 2.97, 32.38], [3.24, 4.95, 43.42], [2.84, 7.26, 43.01], [1.61, 5.13, 43.04], [1.05, 4.16, 41.36], [3.28, 5.01, 41.02], [2.05, 2.9, 40.68], [2.34, 6.4, 39.29], [1.12, 4.28, 38.94], [3.36, 5.17, 38.6], [2.79, 4.18, 37.2], [2.44, 6.58, 36.85], [1.21, 4.45, 36.51], [4.11, 6.46, 35.12], [2.88, 4.35, 34.8], [2.51, 6.7, 34.42], [1.99, 5.76, 32.86], [4.21, 6.6, 32.81], [2.94, 4.44, 32.4], [0.64, 6.45, 43.42], [4.57, 1.26, 43.01], [-0.98, 6.63, 43.04], [-1.55, 5.66, 41.36], [0.68, 6.51, 41.02], [-0.54, 4.4, 40.68], [4.07, 0.4, 39.29], [-1.48, 5.78, 38.94], [0.77, 6.67, 38.6], [0.2, 5.68, 37.2], [4.18, 0.57, 36.85], [-1.38, 5.95, 36.51], [5.84, 0.47, 35.11], [0.29, 5.84, 34.76], [4.25, 0.7, 34.42], [-0.62, 7.28, 32.88], [5.94, 0.63, 32.77], [0.42, 6.06, 32.27], [-0.22, 1.95, 43.42], [-0.62, 4.26, 43.01], [6.81, 2.14, 43.04], [6.25, 1.16, 41.36], [-0.19, 2.01, 41.02], [2.92, 7.4, 40.68], [-1.12, 3.4, 39.29], [6.31, 1.28, 38.94], [-0.1, 2.17, 38.6], [-0.67, 1.19, 37.2], [-1.02, 3.57, 36.86], [6.41, 1.46, 36.51], [0.65, 3.46, 35.12], [-0.57, 1.35, 34.78], [-0.95, 3.7, 34.43], [-1.51, 2.73, 32.91], [0.74, 3.6, 32.77], [-0.51, 1.46, 32.39], [2.38, 0.45, 43.42], [1.97, 2.76, 43.01], [0.75, 0.64, 43.04], [4.51, 7.16, 41.36], [2.41, 0.51, 41.02], [-3.14, 5.9, 40.68], [1.48, 1.9, 39.29], [-4.07, 7.28, 38.94], [2.5, 0.67, 38.6], [-2.4, 7.18, 37.2], [1.58, 2.08, 36.86], [-3.98, 7.45, 36.51], [3.25, 1.96, 35.12], [-2.3, 7.33, 34.78], [1.65, 2.2, 34.45], [1.1, 1.24, 32.89], [3.32, 2.13, 32.81], [-2.23, 7.47, 32.4]], "relaxed_positions_A": [[6.49, 3.73, 6.98], [6.5, 1.34, 8.01], [4.42, 4.94, 8.02], [2.17, 1.25, 7.78], [-0.09, 4.95, 8.0], [2.17, 6.24, 8.68], [4.15, 2.38, 8.98], [-2.16, 6.46, 8.98], [0.19, 2.4, 8.98], [2.16, 6.25, 11.4], [4.32, 2.49, 11.6], [-2.16, 6.26, 11.6], [0.01, 2.49, 11.6], [6.49, 1.25, 12.41], [4.33, 5.0, 12.41], [2.16, 1.25, 12.41], [0.0, 5.0, 12.41], [6.49, 1.25, 15.06], [4.33, 5.0, 15.06], [2.16, 1.25, 15.06], [0.0, 5.0, 15.06], [2.16, 6.25, 15.93], [4.33, 2.5, 15.93], [-2.16, 6.25, 15.93], [0.0, 2.5, 15.93], [2.16, 6.25, 18.58], [4.33, 2.5, 18.58], [-2.16, 6.25, 18.58], [0.0, 2.5, 18.58], [6.49, 1.25, 19.45], [4.33, 5.0, 19.45], [2.16, 1.25, 19.45], [0.0, 5.0, 19.45], [6.49, 1.25, 22.11], [4.33, 5.0, 22.11], [2.16, 1.25, 22.11], [0.0, 5.0, 22.11], [2.16, 6.25, 22.98], [4.33, 2.5, 22.98], [-2.16, 6.25, 22.98], [0.0, 2.5, 22.98], [2.27, 6.3, 25.61], [4.37, 2.55, 25.61], [-2.18, 6.32, 25.65], [0.01, 2.46, 25.66], [6.44, 1.28, 26.61], [4.39, 4.99, 26.65], [2.24, 1.33, 26.58], [0.05, 5.04, 25.92], [6.51, 0.98, 29.18], [4.02, 5.11, 29.19], [2.43, 1.35, 29.19], [-0.22, 5.0, 30.57], [4.79, 2.75, 30.04], [-2.72, 6.52, 30.19], [0.05, 2.03, 30.11], [5.84, 3.47, 43.43], [-3.21, 5.77, 43.02], [4.22, 3.65, 43.06], [3.66, 2.68, 41.38], [5.88, 3.53, 41.04], [4.66, 1.41, 40.69], [4.95, 4.91, 39.31], [3.72, 2.79, 38.96], [5.97, 3.68, 38.61], [5.4, 2.7, 37.22], [5.03, 5.08, 36.88], [3.82, 2.96, 36.52], [-1.96, 4.95, 35.13], [5.48, 2.83, 34.78], [5.1, 5.19, 34.45], [4.54, 4.24, 32.82], [-1.87, 5.07, 32.78], [5.53, 2.95, 32.37], [3.25, 4.96, 43.43], [2.84, 7.27, 43.02], [1.62, 5.15, 43.06], [1.06, 4.18, 41.38], [3.28, 5.03, 41.04], [2.06, 2.91, 40.69], [2.35, 6.41, 39.31], [1.13, 4.29, 38.96], [3.37, 5.18, 38.61], [2.8, 4.2, 37.22], [2.44, 6.58, 36.88], [1.21, 4.46, 36.52], [4.1, 6.45, 35.12], [2.86, 4.32, 34.8], [2.5, 6.69, 34.43], [1.97, 5.74, 32.82], [4.18, 6.58, 32.8], [2.93, 4.43, 32.4], [0.65, 6.46, 43.43], [4.58, 1.27, 43.02], [-0.98, 6.65, 43.06], [-1.54, 5.68, 41.38], [0.68, 6.52, 41.04], [-0.54, 4.41, 40.69], [4.08, 0.41, 39.31], [-1.47, 5.79, 38.96], [0.77, 6.68, 38.61], [0.2, 5.7, 37.22], [4.18, 0.58, 36.87], [-1.38, 5.95, 36.52], [5.84, 0.46, 35.13], [0.28, 5.83, 34.78], [4.24, 0.69, 34.42], [-0.64, 7.24, 32.87], [5.92, 0.59, 32.78], [0.39, 6.02, 32.26], [-0.22, 1.97, 43.43], [-0.62, 4.27, 43.02], [6.81, 2.15, 43.06], [6.25, 1.18, 41.38], [-0.18, 2.03, 41.04], [2.93, 7.41, 40.69], [-1.11, 3.41, 39.31], [6.32, 1.3, 38.96], [-0.09, 2.18, 38.61], [-0.66, 1.2, 37.22], [-1.02, 3.57, 36.87], [6.41, 1.46, 36.51], [0.64, 3.45, 35.12], [-0.58, 1.34, 34.78], [-0.95, 3.69, 34.43], [-1.53, 2.7, 32.91], [0.71, 3.59, 32.78], [-0.52, 1.44, 32.38], [2.38, 0.47, 43.43], [1.98, 2.77, 43.02], [0.75, 0.65, 43.06], [4.52, 7.17, 41.38], [2.42, 0.53, 41.04], [-3.13, 5.91, 40.69], [1.48, 1.91, 39.31], [-4.07, 7.29, 38.96], [2.5, 0.68, 38.61], [-2.39, 7.2, 37.22], [1.58, 2.07, 36.89], [-3.97, 7.46, 36.52], [3.25, 1.96, 35.12], [-2.32, 7.31, 34.79], [1.65, 2.18, 34.45], [1.1, 1.23, 32.88], [3.31, 2.11, 32.8], [-2.24, 7.45, 32.4]], "largest_force_eV_per_A": 0.054}, "notes_on_the_results": {"warnings": ["Alone, the slab of CdSe carries a field, by which its bare levels were moved 0.18 eV.", "The Fermi level has reached r²SCAN's own conduction band, whose carriers hold it back, so the barriers are less sure. The edges are read just behind the relaxed atoms.", "A negative barrier's size isn't reliable, since the edges were corrected after the charge had settled, and the k-mesh misses the band's extremum. It means that there is little or no barrier, and that the other is about the gap.", "The joined cell has rearranged, moving an atom of Se in CdSe by 1.4 Å, and another search could end elsewhere."]}, "run_times": ["structure search with the learned potential PET-MAD and D3 (146 atoms): 239 s on 16 vCPUs (AMD EPYC).", "r²SCAN+rVV10 potentials and edges of a bulk crystal in our DFT code (4 atoms): 6 s on 16 vCPUs (AMD EPYC).", "HSE06 band edges of a bulk crystal in our DFT code (4 atoms): 26 s on 16 vCPUs (Intel Xeon).", "r²SCAN+rVV10 relaxation of a slab in our DFT code, 5 runs (56 to 146 atoms): 51 to 434 s each on 16 vCPUs (AMD EPYC, Intel Xeon).", "r²SCAN+rVV10 single point of a slab in our DFT code, 5 runs (56 to 146 atoms): 50 to 497 s each on 16 vCPUs (AMD EPYC, Intel Xeon)."]}